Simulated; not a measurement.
{"material": "Pm-3m ThTe(110) on C2/c V₂Se₉(110)", "family": "metals on semiconductors and insulators", "design": {"substrate": "V2Se9", "film": "ThTe", "fit": 1}, "method": "One abrupt interface between two stoichiometric slabs in vacuum, at 0 K, with the film strained to the substrate. Indices are on the axes of each space group's standard setting. Each crystal was relaxed beforehand in r²SCAN+rVV10 in VASP. The learned potential PET-MAD ranked its faces and endings, and with D3 chose the arrangement, and but for magnetic metals and some other magnets set the film's thinning and inner displacements and each slab's far face, which DFT holds as they are. r²SCAN+rVV10 in our DFT code (PAW, 480 eV, dipole correction) relaxed up to 6 Å on each side of the interface, and the same atoms of each slab alone, for up to three pairs of endings. The values are those of the pair with the highest work of separation less the cost of its two cuts, which is the potential's less what the bare slabs gain in DFT. Band edges are those of the unstrained bulk crystals in HSE06, plus any spin–orbit shift from r²SCAN in VASP, lined up by the atoms' potentials in each slab's middle, and followed to the interface along any field there.", "check_against_measurements": {"summary": "The barriers were compared with published measurements on 249 pairs, whatever face was measured and with a pair's two barriers related by its measured gap, and were 0.45 eV off for electrons and 0.53 for holes (root mean square), with the largest misses on wide gaps. Their differences between two substrates under one metal beat predicting none, though for electrons only narrowly without the gaps of over 5 eV, but those between two metals on one substrate didn't: they were 0.44 eV off against 0.38, though 70% of those measured at 0.2 eV or more had the right sign. The works were compared with those of 62 pairs, mostly from liquid drops on ceramics or glass and then raised by 28% (the median by which the solid metals' calculated surface energies exceed their liquids' measured surface tensions), and were 0.76 J/m² too high on average, most of all on nitrides, SiC and diamond, and their differences were worse than predicting none (1.04 against 0.54 J/m²). The dipole is unchecked. Where two metals' barriers were calculated to differ by 0.65 eV or more, the measured difference was typically a third of that, so a ranking of metals is the calculation's, and may not hold in real contacts. The 25 electron barriers that were calculated at 0.6 eV or less, with 1.5 eV or more for holes, were 0.5 eV too low on average. About a fifth of the library was added after this comparison: most of its magnets, ordered alloys and semimetals, every crystal of over 24 atoms, and those with Pr, Nd or a noble gas. Eleven electron barriers with those metals, seven of them Cr's, were then 0.77 eV off, or 0.43 without Cr on BN, which was 2.2 eV too low. Three more were stopped unfinished.", "properties": {"electron barrier": {"bar": "missed, with an error in a change of substrate of 0.63 eV, against a bar of 0.40 and 1.31 for predicting no change", "least_change_taken_as_resolved": "0.65 eV"}, "hole barrier": {"bar": "missed, with an error in a change of substrate of 0.80 eV, against a bar of 0.40 and 1.71 for predicting no change", "least_change_taken_as_resolved": "0.8 eV"}}, "failed": {"a barrier's change between two metals on one substrate": "an error of 0.44 eV, against a bar of 0.40 and 0.38 for predicting no change", "work of separation": "an error in a change of 1.04 J/m², against a bar of 0.45 and 0.54 for predicting no change"}}, "known_limit": "Against measurements of liquid metals on crystals with a gap, this method's works of separation did worse than predicting no change. They are those of ideal, clean faces, and can be many times the measured ones, above all on diamond, SiC and nitrides.", "warnings": ["Nothing tests how far the two crystals would react in time, or whether this interface could be grown. Other faces, endings or oxygen contents can give very different values."], "caution": "Some of these results are doubtful; see the notes after them.", "substrate": {"formula": "V2Se9", "space_group": "C2/c", "lattice_lengths_A": [10.542, 12.554, 8.15], "face": "(110)", "cells_in_the_ending": 1, "outer_planes_before_relaxing": "Se, Se at 0.7 Å, VSe at 1.1 Å, Se₄ at 2.4 Å (the cut goes through a plane of Se₂, and leaves it partly filled, with Se)", "on_the_relaxed_bare_face": "each element's outermost atom lies at a depth of 0.0 Å for Se and 1.8 Å for V", "hse06_gap_eV": 1.53, "r2scan_rvv10_gap_without_spin_orbit_coupling_eV": 0.8, "spin_orbit_coupling_included": true, "bare_ionisation_energy_eV": 5.71, "bare_electron_affinity_eV": 4.18}, "film": {"formula": "ThTe", "space_group": "Pm-3m", "lattice_lengths_A": [3.852, 3.852, 3.852], "face": "(110)", "cells_in_the_ending": 1, "outer_planes_before_relaxing": "ThTe, ThTe at 2.7 Å", "on_the_relaxed_bare_face": "each element's outermost atom lies at a depth of 0.0 Å for Te and 0.3 Å for Th", "note": "The lattice lengths are the unstrained crystal's, and the bare levels the strained film's.", "bare_work_function_eV": 2.64}, "fit": "6 cells of ThTe(110) on 2 of V₂Se₉(110), with [1-10] along [1-12], in 133.3 Å² and 192 atoms; the film is strained by +3.4% and +2.4% in the plane and −2.7% along its normal", "values": {"electron_barrier_eV": 0.57, "hole_barrier_eV": 0.96, "work_of_separation_J_per_m2": 1.98, "shortest_distance_across_A": 2.69, "interface_dipole_eV": -2.11}, "standard_errors": {}, "definitions": {"electron_barrier_eV": "The substrate's conduction edge less the Fermi level.", "hole_barrier_eV": "The Fermi level less the substrate's valence edge.", "work_of_separation_J_per_m2": "The energy to part the interface into two relaxed slabs, with the film still strained.", "shortest_distance_across_A": "The shortest distance between an atom of the substrate and one of the film.", "interface_dipole_eV": "How far joining raises the film's levels against the substrate's, from where a common vacuum level puts them."}, "search": ["the learned potential PET-MAD, with D3's dispersion, relaxed 32 placings, and has a work of separation of 1.91 J/m² for this one", "V₂Se₉ ends, before relaxing and in one cell of its face, in Se, Se at 0.7 Å, VSe at 1.1 Å, Se₄ at 2.4 Å (the cut goes through a plane of Se₂, and leaves it partly filled, with Se)", "ThTe ends, before relaxing and in one cell of its face, in ThTe, ThTe at 2.7 Å"], "other_endings": [], "bonding": "shortest distance across 2.69 Å (Th–Se, the film's atom first); contacts within 1.17 times their covalent radii and 0.7 Å of both atoms' shortest: Th–Se 13.5 per nm² at 2.69–3.42 Å", "structure": {"cell_A": [[7.595, 8.178, 0.0], [-8.705, 8.178, 0.0], [0.0, 0.0, 50.4]], "symbols": "Se Se V Se Se Se Se Se V Se Se Se Se V Se Se Se Se Se V Se Se Se Se V Se Se Se Se Se V Se Se Se Se V Se Se Se Se Se V Se Se Se Se V Se Se Se Se Se V Se Se Se Se V Se Se Se Se Se V Se Se Se Se V Se Se Se Se Se V Se Se Se Se V Se Se Se Se Se V Se Se Se Se V Se Se Se Se Se V Se Se Se Se V Se Se Se Se Se V Se Se Se Se V Se Se Se Se Se V Se Se Se Se V Se Se Se Se Se V Se Se Th Te Th Te Th Te Th Te Th Te Th Te Th Te Th Te Th Te Th Te Th Te Th Te Th Te Th Te Th Te Th Te Th Te Th Te Th Te Th Te Th Te Th Te Th Te Th Te Th Te Th Te Th Te Th Te Th Te Th Te", "substrate_atoms": 132, "positions_from_the_learned_potential_A": [[5.01, 5.8, 6.94], [-5.6, 11.34, 7.78], [-3.28, 12.27, 8.6], [-1.68, 13.99, 8.04], [1.71, 4.21, 9.35], [-3.16, 9.85, 8.93], [2.64, 7.87, 9.52], [-7.53, 8.99, 9.49], [-5.54, 10.36, 10.12], [-1.34, 11.2, 9.75], [-4.29, 12.8, 10.56], [0.35, 6.11, 11.61], [6.15, 7.09, 11.62], [-6.56, 8.38, 11.73], [-4.46, 9.69, 12.27], [2.25, 2.63, 12.43], [-0.86, 8.91, 12.58], [2.79, 6.32, 12.58], [-2.39, 12.47, 13.75], [-1.39, 14.79, 13.85], [1.61, 7.54, 14.22], [0.14, 4.53, 14.9], [5.24, 7.46, 14.99], [3.77, 4.44, 15.68], [-2.49, 13.55, 16.04], [-1.49, 15.86, 16.15], [2.58, 5.66, 17.31], [-2.46, 11.25, 17.32], [-5.01, 9.33, 17.52], [1.72, 2.32, 17.54], [-4.91, 11.78, 18.17], [-1.28, 13.08, 18.22], [5.0, 5.89, 18.28], [0.93, 7.55, 19.66], [-1.49, 8.54, 19.72], [-6.01, 9.84, 19.77], [-3.94, 11.12, 20.4], [2.79, 4.11, 20.42], [0.25, 2.19, 20.62], [3.35, 7.78, 20.63], [-1.84, 13.93, 21.79], [-0.28, 8.07, 21.9], [-5.98, 9.0, 22.26], [0.69, 5.98, 22.95], [-2.35, 8.91, 23.04], [4.32, 5.9, 23.72], [-1.94, 15.01, 24.09], [0.18, 0.96, 24.19], [3.22, 7.14, 25.4], [-1.93, 12.71, 25.26], [-4.57, 10.81, 25.72], [2.26, 3.97, 25.72], [4.44, 5.06, 26.25], [-0.27, 6.43, 26.33], [5.69, 7.28, 26.32], [-6.65, 9.2, 27.7], [-1.41, 10.1, 27.53], [3.1, 3.39, 27.94], [-3.24, 12.18, 28.41], [3.88, 5.77, 28.75], [1.0, 4.44, 28.82], [-3.87, 8.41, 29.45], [-0.53, 0.58, 30.59], [0.86, 2.08, 29.29], [-5.84, 10.54, 30.71], [1.22, 7.46, 30.52], [-3.14, 5.8, 6.94], [2.55, 11.34, 7.78], [-2.72, 4.1, 8.6], [-1.12, 5.81, 8.04], [1.16, 12.38, 9.35], [4.99, 9.85, 8.93], [-5.51, 7.87, 9.52], [0.62, 8.99, 9.49], [2.61, 10.36, 10.12], [-0.78, 3.02, 9.75], [-3.74, 4.62, 10.56], [-0.2, 14.29, 11.61], [-2.0, 7.09, 11.62], [1.58, 8.38, 11.73], [3.69, 9.69, 12.27], [1.7, 10.81, 12.43], [-0.31, 0.73, 12.58], [-5.36, 6.32, 12.58], [-1.84, 4.3, 13.75], [-0.84, 6.61, 13.85], [-6.54, 7.54, 14.22], [-0.42, 12.7, 14.9], [-2.91, 7.46, 14.99], [-4.38, 4.44, 15.68], [-1.94, 5.37, 16.04], [-0.93, 7.68, 16.15], [-5.57, 5.66, 17.31], [-1.91, 3.07, 17.32], [3.14, 9.33, 17.52], [1.17, 10.5, 17.54], [3.24, 11.78, 18.17], [-0.73, 4.9, 18.22], [-3.15, 5.89, 18.28], [-7.22, 7.55, 19.66], [6.66, 8.54, 19.72], [2.14, 9.84, 19.77], [4.21, 11.12, 20.4], [2.24, 12.29, 20.42], [-0.31, 10.37, 20.62], [-4.8, 7.78, 20.63], [-1.28, 5.75, 21.79], [-8.43, 8.07, 21.9], [2.17, 9.0, 22.26], [0.14, 14.16, 22.95], [5.8, 8.91, 23.04], [-3.83, 5.9, 23.72], [-1.38, 6.83, 24.09], [-0.38, 9.14, 24.19], [-5.06, 7.17, 25.26], [-1.42, 4.6, 25.43], [3.69, 10.86, 25.49], [1.66, 11.9, 25.49], [-3.92, 5.1, 26.16], [-0.71, 14.44, 26.29], [-2.68, 7.37, 26.27], [1.67, 8.88, 27.56], [-1.24, 2.62, 28.21], [2.6, 11.3, 27.73], [-3.13, 4.67, 28.6], [-5.25, 5.59, 28.27], [0.08, 11.68, 28.42], [4.21, 9.35, 28.4], [-1.61, 7.79, 29.99], [0.22, 9.41, 29.28], [2.1, 10.86, 30.62], [-0.44, 13.71, 30.94], [6.94, 7.52, 43.13], [-0.21, 2.76, 43.46], [1.25, 1.39, 40.73], [5.49, 8.88, 40.67], [6.94, 7.52, 38.08], [-0.2, 2.75, 38.08], [1.3, 1.93, 35.33], [5.88, 8.95, 35.43], [-1.82, 15.28, 32.81], [-0.12, 3.63, 32.61], [3.14, 3.44, 43.13], [3.59, 6.85, 43.46], [5.04, 5.48, 40.73], [1.69, 4.79, 40.67], [3.15, 3.43, 38.08], [3.59, 6.84, 38.08], [4.92, 5.38, 35.51], [1.69, 5.08, 35.33], [2.52, 5.1, 31.28], [3.8, 7.88, 32.67], [4.04, 10.25, 43.13], [-3.11, 5.48, 43.46], [-1.66, 4.12, 40.73], [2.59, 11.61, 40.67], [4.04, 10.25, 38.08], [-3.11, 5.48, 38.08], [-1.75, 4.19, 35.34], [2.6, 11.56, 35.49], [-2.65, 2.57, 30.76], [-3.36, 5.59, 32.57], [0.24, 6.16, 43.13], [0.69, 9.57, 43.46], [2.14, 8.21, 40.73], [-1.21, 7.52, 40.67], [0.24, 6.16, 38.08], [0.69, 9.56, 38.08], [2.0, 8.31, 35.37], [-1.24, 7.47, 35.62], [-0.57, 6.88, 32.66], [-0.39, 10.0, 32.74], [1.14, 12.98, 43.13], [-6.01, 8.21, 43.46], [-4.56, 6.84, 40.73], [-0.31, 14.33, 40.67], [1.14, 12.97, 38.08], [-6.01, 8.2, 38.08], [-4.46, 6.8, 35.45], [-0.45, 13.91, 35.34], [1.31, 12.74, 32.73], [-6.3, 8.03, 33.15], [-2.66, 8.89, 43.13], [-2.21, 12.3, 43.46], [-0.76, 10.93, 40.73], [-4.11, 10.25, 40.67], [-2.66, 8.88, 38.08], [-2.21, 12.29, 38.08], [-0.87, 10.78, 35.65], [-4.06, 10.18, 35.42], [-3.53, 9.26, 32.03], [-3.39, 12.48, 32.52]], "relaxed_positions_A": [[5.01, 5.8, 6.94], [-5.6, 11.34, 7.78], [-3.28, 12.27, 8.6], [-1.68, 13.99, 8.04], [1.71, 4.21, 9.35], [-3.16, 9.85, 8.93], [2.64, 7.87, 9.52], [-7.53, 8.99, 9.49], [-5.54, 10.36, 10.12], [-1.34, 11.2, 9.75], [-4.29, 12.8, 10.56], [0.35, 6.11, 11.61], [6.15, 7.09, 11.62], [-6.56, 8.38, 11.73], [-4.46, 9.69, 12.27], [2.25, 2.63, 12.43], [-0.86, 8.91, 12.58], [2.79, 6.32, 12.58], [-2.39, 12.47, 13.75], [-1.39, 14.79, 13.85], [1.61, 7.54, 14.22], [0.14, 4.53, 14.9], [5.24, 7.46, 14.99], [3.77, 4.44, 15.68], [-2.49, 13.55, 16.04], [-1.49, 15.86, 16.15], [2.58, 5.66, 17.31], [-2.46, 11.25, 17.32], [-5.01, 9.33, 17.52], [1.72, 2.32, 17.54], [-4.91, 11.78, 18.17], [-1.28, 13.08, 18.22], [5.0, 5.89, 18.28], [0.93, 7.55, 19.66], [-1.49, 8.54, 19.72], [-6.01, 9.84, 19.77], [-3.94, 11.12, 20.4], [2.79, 4.11, 20.42], [0.25, 2.19, 20.62], [3.35, 7.78, 20.63], [-1.84, 13.93, 21.79], [-0.28, 8.07, 21.9], [-5.98, 9.0, 22.26], [0.69, 5.98, 22.95], [-2.35, 8.91, 23.04], [4.32, 5.9, 23.72], [-1.94, 15.01, 24.09], [0.18, 0.96, 24.19], [3.21, 7.13, 25.4], [-1.91, 12.71, 25.29], [-4.6, 10.82, 25.69], [2.24, 3.99, 25.74], [4.43, 5.05, 26.29], [-0.25, 6.39, 26.29], [5.68, 7.29, 26.33], [-6.61, 9.13, 27.63], [-1.44, 10.09, 27.61], [3.05, 3.34, 27.96], [-3.28, 12.06, 28.44], [3.82, 5.74, 28.69], [0.9, 4.36, 28.87], [-3.8, 8.46, 29.6], [-0.65, 0.57, 30.56], [0.71, 1.96, 29.09], [-5.92, 10.48, 30.63], [1.2, 7.44, 30.54], [-3.14, 5.8, 6.94], [2.55, 11.34, 7.78], [-2.72, 4.1, 8.6], [-1.12, 5.81, 8.04], [1.16, 12.38, 9.35], [4.99, 9.85, 8.93], [-5.51, 7.87, 9.52], [0.62, 8.99, 9.49], [2.61, 10.36, 10.12], [-0.78, 3.02, 9.75], [-3.74, 4.62, 10.56], [-0.2, 14.29, 11.61], [-2.0, 7.09, 11.62], [1.58, 8.38, 11.73], [3.69, 9.69, 12.27], [1.7, 10.81, 12.43], [-0.31, 0.73, 12.58], [-5.36, 6.32, 12.58], [-1.84, 4.3, 13.75], [-0.84, 6.61, 13.85], [-6.54, 7.54, 14.22], [-0.42, 12.7, 14.9], [-2.91, 7.46, 14.99], [-4.38, 4.44, 15.68], [-1.94, 5.37, 16.04], [-0.93, 7.68, 16.15], [-5.57, 5.66, 17.31], [-1.91, 3.07, 17.32], [3.14, 9.33, 17.52], [1.17, 10.5, 17.54], [3.24, 11.78, 18.17], [-0.73, 4.9, 18.22], [-3.15, 5.89, 18.28], [-7.22, 7.55, 19.66], [6.66, 8.54, 19.72], [2.14, 9.84, 19.77], [4.21, 11.12, 20.4], [2.24, 12.29, 20.42], [-0.31, 10.37, 20.62], [-4.8, 7.78, 20.63], [-1.28, 5.75, 21.79], [-8.43, 8.07, 21.9], [2.17, 9.0, 22.26], [0.14, 14.16, 22.95], [5.8, 8.91, 23.04], [-3.83, 5.9, 23.72], [-1.38, 6.83, 24.09], [-0.38, 9.14, 24.19], [-5.07, 7.15, 25.27], [-1.41, 4.57, 25.37], [3.67, 10.82, 25.52], [1.65, 11.89, 25.48], [-3.91, 5.07, 26.14], [-0.7, 14.48, 26.26], [-2.67, 7.35, 26.28], [1.58, 8.86, 27.65], [-1.21, 2.32, 27.87], [2.56, 11.26, 27.75], [-3.01, 4.56, 28.44], [-5.14, 5.57, 28.3], [0.04, 11.71, 28.39], [4.03, 9.21, 28.39], [-1.55, 7.72, 30.08], [0.2, 9.46, 29.4], [2.12, 10.87, 30.59], [-0.69, 13.66, 30.87], [6.37, 7.91, 43.25], [-0.78, 3.15, 43.59], [0.67, 1.78, 40.85], [4.92, 9.27, 40.79], [6.37, 7.91, 38.2], [-0.78, 3.14, 38.2], [0.71, 1.78, 35.45], [5.06, 9.3, 35.63], [-2.04, 15.26, 32.76], [-0.4, 3.58, 32.79], [2.57, 3.83, 43.25], [3.02, 7.24, 43.59], [4.47, 5.87, 40.85], [1.12, 5.18, 40.79], [2.57, 3.82, 38.2], [3.02, 7.23, 38.2], [4.4, 5.85, 35.55], [1.1, 5.33, 35.58], [2.48, 5.02, 31.2], [3.44, 7.59, 32.98], [3.47, 10.64, 43.25], [-3.68, 5.87, 43.59], [-2.23, 4.51, 40.85], [2.01, 12.0, 40.79], [3.47, 10.64, 38.2], [-3.68, 5.87, 38.2], [-2.15, 4.5, 35.43], [2.0, 12.01, 35.62], [-2.64, 2.6, 30.58], [-3.51, 5.88, 32.8], [-0.33, 6.55, 43.25], [0.12, 9.96, 43.59], [1.57, 8.6, 40.85], [-1.78, 7.91, 40.79], [-0.33, 6.55, 38.2], [0.12, 9.95, 38.2], [1.58, 8.68, 35.47], [-1.77, 7.88, 35.63], [-0.54, 6.87, 32.79], [-0.27, 10.02, 32.97], [0.56, 13.37, 43.25], [-6.58, 8.6, 43.59], [-5.13, 7.23, 40.85], [-0.89, 14.72, 40.79], [0.57, 13.36, 38.2], [-6.58, 8.59, 38.2], [-5.06, 7.16, 35.56], [-0.93, 14.66, 35.67], [1.21, 12.83, 32.59], [-6.62, 8.17, 33.04], [-3.23, 9.28, 43.25], [-2.78, 12.69, 43.59], [-1.33, 11.32, 40.85], [-4.68, 10.63, 40.79], [-3.23, 9.27, 38.2], [-2.78, 12.68, 38.2], [-1.46, 11.36, 35.51], [-4.7, 10.51, 35.64], [-3.73, 9.26, 32.22], [-3.42, 12.43, 32.88]], "largest_force_eV_per_A": 0.076}, "notes_on_the_results": {"warnings": ["The slab of V₂Se₉ carries a field, by which its levels are put 0.30 eV lower at the interface than in its middle. The values are less sure for that.", "Alone, the slab of V₂Se₉ has states deep in its gap, as a face that isn't fully reconstructed does. Its bare levels, the dipole and the work may therefore be far from a real surface's, and so may the line-up where the crystals hardly bond.", "The joined cell has rearranged, moving an atom of Se in V₂Se₉ by 2.4 Å and an atom of Th in ThTe by 2.8 Å, and another search could end elsewhere.", "The crystals have begun to react or mix, and the values include that. These atoms have lost at least half of their shortest bonds to their own crystal, and are bonded to the other: 2 Se of V₂Se₉ (from V to Th), 1 Se of V₂Se₉ (from Se to Th) and 2 Th of ThTe (from Te to Se)."]}, "run_times": ["structure search with the learned potential PET-MAD and D3 (192 atoms): 398 s on 16 vCPUs (Intel Xeon).", "r²SCAN+rVV10 potentials and edges of a bulk crystal in our DFT code (22 atoms): 25 s on 16 vCPUs (Intel Xeon).", "HSE06 band edges of a bulk crystal in our DFT code (22 atoms): 12 s on 60 vCPUs (AMD EPYC).", "r²SCAN+rVV10 relaxation of a slab in our DFT code, 3 runs (60 to 192 atoms): 57 to 2,048 s each on 16 vCPUs (AMD EPYC, Intel Xeon).", "r²SCAN+rVV10 single point of a slab in our DFT code (192 atoms): 620 s on 60 vCPUs (Intel Xeon).", "r²SCAN+rVV10 single point of a slab in our DFT code, 2 runs (60 to 132 atoms): 89 to 1,302 s each on 16 vCPUs (Intel Xeon)."]}